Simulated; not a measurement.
{"material": "Cmcm TiSi₂(010) on I4₁/a BaMoO₄(001)", "family": "metals on semiconductors and insulators", "design": {"substrate": "BaMoO4", "film": "TiSi2 Cmcm", "fit": 1}, "method": "One abrupt interface between two stoichiometric slabs in vacuum, at 0 K, with the film strained to the substrate. Indices are on the axes of each space group's standard setting. Each crystal was relaxed beforehand in r²SCAN+rVV10 in VASP. The learned potential PET-MAD ranked its faces and endings, and with D3 chose the arrangement, and but for magnetic metals and some other magnets set the film's thinning and inner displacements and each slab's far face, which DFT holds as they are. r²SCAN+rVV10 in our DFT code (PAW, 480 eV, dipole correction) relaxed up to 6 Å on each side of the interface, and the same atoms of each slab alone, for up to three pairs of endings. The values are those of the pair with the highest work of separation less the cost of its two cuts, which is the potential's less what the bare slabs gain in DFT. Band edges are those of the unstrained bulk crystals in HSE06, plus any spin–orbit shift from r²SCAN in VASP, lined up by the atoms' potentials in each slab's middle, and followed to the interface along any field there.", "check_against_measurements": {"summary": "The barriers were compared with published measurements on 249 pairs, whatever face was measured and with a pair's two barriers related by its measured gap, and were 0.45 eV off for electrons and 0.53 for holes (root mean square), with the largest misses on wide gaps. Their differences between two substrates under one metal beat predicting none, though for electrons only narrowly without the gaps of over 5 eV, but those between two metals on one substrate didn't: they were 0.44 eV off against 0.38, though 70% of those measured at 0.2 eV or more had the right sign. The works were compared with those of 62 pairs, mostly from liquid drops on ceramics or glass and then raised by 28% (the median by which the solid metals' calculated surface energies exceed their liquids' measured surface tensions), and were 0.76 J/m² too high on average, most of all on nitrides, SiC and diamond, and their differences were worse than predicting none (1.04 against 0.54 J/m²). The dipole is unchecked. Where two metals' barriers were calculated to differ by 0.65 eV or more, the measured difference was typically a third of that, so a ranking of metals is the calculation's, and may not hold in real contacts. The 25 electron barriers that were calculated at 0.6 eV or less, with 1.5 eV or more for holes, were 0.5 eV too low on average. About a fifth of the library was added after this comparison: most of its magnets, ordered alloys and semimetals, every crystal of over 24 atoms, and those with Pr, Nd or a noble gas. Eleven electron barriers with those metals, seven of them Cr's, were then 0.77 eV off, or 0.43 without Cr on BN, which was 2.2 eV too low. Three more were stopped unfinished.", "properties": {"electron barrier": {"bar": "missed, with an error in a change of substrate of 0.63 eV, against a bar of 0.40 and 1.31 for predicting no change", "least_change_taken_as_resolved": "0.65 eV"}, "hole barrier": {"bar": "missed, with an error in a change of substrate of 0.80 eV, against a bar of 0.40 and 1.71 for predicting no change", "least_change_taken_as_resolved": "0.8 eV"}}, "failed": {"a barrier's change between two metals on one substrate": "an error of 0.44 eV, against a bar of 0.40 and 0.38 for predicting no change", "work of separation": "an error in a change of 1.04 J/m², against a bar of 0.45 and 0.54 for predicting no change"}}, "known_limit": "Against measurements of liquid metals on crystals with a gap, this method's works of separation did worse than predicting no change. They are those of ideal, clean faces, and can be many times the measured ones, above all on diamond, SiC and nitrides. Our DFT code often warns that a k-mesh, which is shifted off Γ, lacks the crystal's symmetry. For 107 bulk crystals with that warning, the HSE06 gaps were within 0.1 eV of VASP's. Its effect on the slabs is untested.", "warnings": ["Nothing tests how far the two crystals would react in time, or whether this interface could be grown. Other faces, endings or oxygen contents can give very different values."], "caution": "Some of these results are doubtful; see the notes after them.", "substrate": {"formula": "BaMoO4", "space_group": "I4_1/a", "lattice_lengths_A": [5.588, 5.588, 12.626], "face": "(001)", "cells_in_the_ending": 1, "outer_planes_before_relaxing": "O₂, BaMo at 1.0 Å, O₂ at 2.0 Å", "on_the_relaxed_bare_face": "each element's outermost atom lies at a depth of 0.0 Å for O, 0.9 Å for Ba and 1.0 Å for Mo", "hse06_gap_eV": 5.52, "r2scan_rvv10_gap_without_spin_orbit_coupling_eV": 4.45, "spin_orbit_coupling_included": true, "bare_ionisation_energy_eV": 7.99, "bare_electron_affinity_eV": 2.47}, "film": {"formula": "TiSi2", "space_group": "Cmcm", "lattice_lengths_A": [3.522, 13.501, 3.563], "face": "(010)", "cells_in_the_ending": 1, "outer_planes_before_relaxing": "Ti, Si at 0.6 Å, Si at 2.2 Å, Ti at 2.8 Å", "on_the_relaxed_bare_face": "each element's outermost atom lies at a depth of 0.0 Å for Ti and 0.1 Å for Si", "note": "The lattice lengths are the unstrained crystal's, and the bare levels the strained film's.", "bare_work_function_eV": 3.7}, "fit": "5 cells of TiSi₂(010) on 2 of BaMoO₄(001), with [10-2] along [110], in 62.5 Å² and 132 atoms; the film is strained by +0.3% and −0.8% in the plane and +0.1% along its normal", "values": {"electron_barrier_eV": 0.9, "hole_barrier_eV": 4.62, "work_of_separation_J_per_m2": 1.41, "shortest_distance_across_A": 1.89, "interface_dipole_eV": 0.33}, "standard_errors": {}, "definitions": {"electron_barrier_eV": "The substrate's conduction edge less the Fermi level.", "hole_barrier_eV": "The Fermi level less the substrate's valence edge.", "work_of_separation_J_per_m2": "The energy to part the interface into two relaxed slabs, with the film still strained.", "shortest_distance_across_A": "The shortest distance between an atom of the substrate and one of the film.", "interface_dipole_eV": "How far joining raises the film's levels against the substrate's, from where a common vacuum level puts them."}, "search": ["the learned potential PET-MAD, with D3's dispersion, relaxed 80 placings of 3 pairs of endings, and has a work of separation of 1.66 J/m² for this one", "BaMoO₄ ends, before relaxing and in one cell of its face, in O₂, BaMo at 1.0 Å, O₂ at 2.0 Å", "TiSi₂ ends, before relaxing and in one cell of its face, in Ti, Si at 0.6 Å, Si at 2.2 Å, Ti at 2.8 Å"], "other_endings": ["in the same DFT with TiSi₂ ending in Si, Ti at 0.6 Å, Si₂ at 2.6 Å, which ranks 0.61 J/m² behind: electron barrier 0.66 eV, hole barrier 4.87 eV, dipole +1.13 eV and work of separation 0.67 J/m², with a bare work function of 4.25 eV for TiSi₂ and Si–O nearest across (its joined cell's furthest atom, of Mo, moved 0.49 Å)", "in the same DFT with TiSi₂ ending in Si₂, Ti at 2.0 Å, Si at 2.6 Å, which ranks 0.81 J/m² behind: electron barrier 0.76 eV, hole barrier 4.76 eV, dipole +2.07 eV and work of separation 0.62 J/m², with a bare work function of 5.30 eV for TiSi₂ and Si–O nearest across (its joined cell's furthest atom, of O, moved 0.67 Å)"], "bonding": "shortest distance across 1.89 Å (Ti–O, the film's atom first); contacts within 1.17 times their covalent radii and 0.7 Å of both atoms' shortest: Ti–O 8.0 per nm² at 1.89–1.98 Å, Si–Mo 1.6 per nm² at 2.67 Å, Si–Ba 3.2 per nm² at 3.31–3.47 Å", "structure": {"cell_A": [[5.588, 5.588, 0.0], [-5.588, 5.588, 0.0], [0.0, 0.0, 44.8]], "symbols": "O O Ba Mo O O O O Ba Mo O O O O Ba Mo O O O O Ba Mo O O O O Ba Mo O O O O Ba Mo O O O O Ba Mo O O O O Ba Mo O O O O Ba Mo O O O O Ba Mo O O O O Ba Mo O O O O Ba Mo O O Si Si Ti Si Si Ti Si Si Ti Si Si Ti Si Si Ti Si Si Ti Si Si Ti Si Si Ti Si Si Ti Si Si Ti Si Si Ti Si Si Ti Si Si Ti Si Si Ti Si Si Ti Si Si Ti Si Si Ti Si Si Ti Si Si Ti Si Si Ti", "substrate_atoms": 72, "positions_from_the_learned_potential_A": [[1.22, 3.56, 6.84], [-1.23, 7.62, 6.85], [-2.8, 5.59, 7.78], [-0.0, 2.79, 7.84], [-0.78, 9.69, 8.78], [0.78, 1.48, 8.77], [-2.09, 7.08, 9.95], [2.09, 4.09, 9.95], [-0.0, 0.0, 10.93], [-2.79, 8.38, 10.93], [1.5, 2.1, 11.92], [-1.5, 9.07, 11.92], [-1.5, 6.28, 13.09], [1.5, 4.9, 13.09], [0.0, 2.79, 14.08], [-2.79, 5.59, 14.08], [-3.49, 6.89, 15.08], [3.49, 4.29, 15.08], [0.69, 4.29, 16.25], [-0.69, 6.89, 16.25], [2.79, 2.79, 17.24], [0.0, 0.0, 17.24], [4.29, 4.9, 18.23], [-4.29, 6.28, 18.23], [1.3, 3.49, 19.4], [-1.3, 7.69, 19.4], [-2.72, 5.64, 20.29], [0.0, 2.78, 20.35], [-0.54, 9.32, 21.73], [0.65, 1.49, 21.4], [-1.92, 6.86, 22.72], [2.41, 3.95, 22.43], [-4.89, 5.76, 23.69], [-2.06, 8.51, 23.36], [2.24, 2.58, 24.68], [-0.77, 9.2, 24.57], [1.22, 9.15, 6.84], [-1.23, 2.03, 6.85], [2.79, 5.59, 7.78], [-0.0, 8.38, 7.84], [-0.78, 4.1, 8.78], [0.78, 7.07, 8.77], [3.49, 7.08, 9.95], [-3.5, 4.09, 9.95], [-0.0, 5.59, 10.93], [-2.79, 2.79, 10.93], [1.5, 7.69, 11.92], [-1.5, 3.49, 11.92], [4.09, 6.28, 13.09], [-4.09, 4.9, 13.09], [0.0, 8.38, 14.08], [2.79, 5.59, 14.08], [2.1, 6.89, 15.08], [-2.1, 4.29, 15.08], [0.69, 9.88, 16.25], [-0.69, 1.3, 16.25], [-2.79, 2.79, 17.24], [0.0, 5.59, 17.24], [-1.3, 4.9, 18.23], [1.3, 6.28, 18.23], [1.3, 9.07, 19.4], [-1.3, 2.1, 19.4], [2.9, 5.61, 20.45], [0.07, 8.24, 20.39], [-0.76, 4.07, 21.29], [0.69, 6.82, 21.15], [2.97, 7.24, 22.88], [-2.72, 4.18, 24.55], [-0.04, 4.41, 23.68], [2.61, 7.8, 24.54], [1.14, 6.52, 24.67], [-1.01, 1.9, 24.76], [-4.09, 4.25, 37.96], [0.39, 7.61, 37.94], [2.06, 8.16, 35.93], [-0.17, 9.28, 35.44], [2.62, 6.49, 33.82], [0.38, 7.6, 33.2], [2.06, 8.17, 31.25], [-0.18, 9.28, 31.23], [-4.1, 4.24, 29.26], [0.34, 7.6, 28.66], [2.06, 8.19, 27.17], [1.06, 6.06, 26.5], [-1.85, 8.72, 37.96], [-2.97, 6.49, 37.94], [-1.29, 7.04, 35.93], [2.06, 2.57, 35.44], [-0.73, 5.37, 33.82], [-2.97, 6.49, 33.2], [-1.3, 7.05, 31.25], [2.06, 2.57, 31.22], [-1.87, 8.71, 29.27], [-2.97, 6.45, 28.63], [-1.3, 6.94, 27.01], [-2.48, 4.69, 26.44], [0.38, 2.01, 37.96], [4.86, 5.37, 37.94], [-4.65, 5.93, 35.93], [-1.29, 1.46, 35.44], [-4.09, 4.25, 33.82], [4.85, 5.37, 33.2], [-4.65, 5.92, 31.24], [-1.29, 1.46, 31.22], [0.4, 2.01, 29.26], [4.86, 5.35, 28.68], [-4.66, 5.85, 27.03], [-0.27, 9.2, 26.47], [2.62, 6.48, 37.96], [1.5, 4.25, 37.94], [3.18, 4.81, 35.93], [0.94, 5.93, 35.44], [-1.85, 8.72, 33.82], [1.5, 4.25, 33.2], [3.18, 4.81, 31.24], [0.94, 5.94, 31.23], [2.62, 6.51, 29.27], [1.5, 4.27, 28.69], [3.18, 4.81, 27.08], [2.05, 2.56, 26.58], [-0.73, 5.37, 37.96], [-1.85, 3.14, 37.94], [-0.18, 3.69, 35.93], [-2.41, 4.81, 35.44], [0.38, 2.01, 33.82], [-1.85, 3.13, 33.2], [-0.17, 3.7, 31.24], [-2.41, 4.81, 31.23], [-0.73, 5.38, 29.26], [-1.83, 3.17, 28.7], [-0.16, 3.8, 27.06], [-1.29, 1.52, 26.58]], "relaxed_positions_A": [[1.22, 3.56, 6.84], [-1.23, 7.62, 6.85], [-2.8, 5.59, 7.78], [-0.0, 2.79, 7.84], [-0.78, 9.69, 8.78], [0.78, 1.48, 8.77], [-2.09, 7.08, 9.95], [2.09, 4.09, 9.95], [-0.0, 0.0, 10.93], [-2.79, 8.38, 10.93], [1.5, 2.1, 11.92], [-1.5, 9.07, 11.92], [-1.5, 6.28, 13.09], [1.5, 4.9, 13.09], [0.0, 2.79, 14.08], [-2.79, 5.59, 14.08], [-3.49, 6.89, 15.08], [3.49, 4.29, 15.08], [0.69, 4.29, 16.25], [-0.69, 6.89, 16.25], [2.79, 2.79, 17.24], [0.0, 0.0, 17.24], [4.29, 4.9, 18.23], [-4.29, 6.28, 18.23], [1.3, 3.49, 19.4], [-1.3, 7.69, 19.4], [-2.71, 5.64, 20.37], [0.01, 2.79, 20.35], [-0.58, 9.34, 21.7], [0.63, 1.49, 21.41], [-1.93, 6.84, 22.72], [2.39, 4.04, 22.46], [-4.81, 5.75, 23.71], [-2.08, 8.53, 23.32], [2.26, 2.63, 24.69], [-0.8, 9.19, 24.58], [1.22, 9.15, 6.84], [-1.23, 2.03, 6.85], [2.79, 5.59, 7.78], [-0.0, 8.38, 7.84], [-0.78, 4.1, 8.78], [0.78, 7.07, 8.77], [3.49, 7.08, 9.95], [-3.5, 4.09, 9.95], [-0.0, 5.59, 10.93], [-2.79, 2.79, 10.93], [1.5, 7.69, 11.92], [-1.5, 3.49, 11.92], [4.09, 6.28, 13.09], [-4.09, 4.9, 13.09], [0.0, 8.38, 14.08], [2.79, 5.59, 14.08], [2.1, 6.89, 15.08], [-2.1, 4.29, 15.08], [0.69, 9.88, 16.25], [-0.69, 1.3, 16.25], [-2.79, 2.79, 17.24], [0.0, 5.59, 17.24], [-1.3, 4.9, 18.23], [1.3, 6.28, 18.23], [1.3, 9.07, 19.4], [-1.3, 2.1, 19.4], [2.93, 5.71, 20.6], [0.06, 8.25, 20.39], [-0.74, 4.11, 21.26], [0.64, 6.8, 21.15], [2.85, 7.64, 22.74], [-2.7, 4.21, 24.51], [-0.06, 4.46, 23.66], [2.61, 7.83, 24.54], [1.23, 6.44, 24.63], [-1.16, 1.59, 24.7], [-4.07, 4.21, 38.01], [0.4, 7.57, 38.0], [2.07, 8.12, 35.98], [-0.16, 9.24, 35.5], [2.63, 6.44, 33.87], [0.4, 7.56, 33.25], [2.07, 8.12, 31.28], [-0.17, 9.24, 31.26], [-4.08, 4.19, 29.29], [0.37, 7.55, 28.64], [2.08, 8.14, 27.14], [1.08, 6.02, 26.48], [-1.84, 8.68, 38.01], [-2.95, 6.45, 38.0], [-1.28, 7.0, 35.98], [2.07, 2.53, 35.5], [-0.72, 5.33, 33.87], [-2.96, 6.44, 33.25], [-1.28, 7.0, 31.27], [2.07, 2.53, 31.26], [-1.85, 8.67, 29.27], [-2.96, 6.4, 28.62], [-1.29, 6.89, 27.0], [-2.47, 4.62, 26.43], [0.4, 1.97, 38.01], [4.87, 5.33, 38.0], [-4.63, 5.89, 35.98], [-1.28, 1.41, 35.5], [-4.07, 4.21, 33.87], [4.87, 5.33, 33.25], [-4.63, 5.88, 31.27], [-1.27, 1.42, 31.26], [0.41, 1.97, 29.28], [4.88, 5.31, 28.66], [-4.64, 5.82, 27.02], [-0.23, 9.15, 26.46], [2.63, 6.44, 38.01], [1.52, 4.21, 38.0], [3.19, 4.77, 35.98], [0.96, 5.88, 35.5], [-1.84, 8.68, 33.87], [1.52, 4.21, 33.25], [3.19, 4.77, 31.27], [0.96, 5.89, 31.27], [2.64, 6.46, 29.29], [1.51, 4.23, 28.69], [3.2, 4.78, 27.09], [2.06, 2.52, 26.57], [-0.72, 5.33, 38.01], [-1.84, 3.1, 38.0], [-0.16, 3.65, 35.98], [-2.4, 4.77, 35.5], [0.4, 1.97, 33.87], [-1.84, 3.09, 33.25], [-0.16, 3.65, 31.27], [-2.4, 4.77, 31.27], [-0.72, 5.34, 29.29], [-1.82, 3.13, 28.67], [-0.14, 3.75, 27.05], [-1.29, 1.48, 26.61]], "largest_force_eV_per_A": 0.047}, "notes_on_the_results": {"warnings": ["The joined cell has rearranged, moving an atom of O in BaMoO₄ by 2.1 Å, and another search could end elsewhere."]}, "run_times": ["structure search with the learned potential PET-MAD and D3 (132 atoms): 561 s on 16 vCPUs (AMD EPYC).", "r²SCAN+rVV10 potentials and edges of a bulk crystal in our DFT code (12 atoms): 6 s on 16 vCPUs (AMD EPYC).", "HSE06 band edges of a bulk crystal in our DFT code (12 atoms): 9 s on 16 vCPUs (AMD EPYC).", "r²SCAN+rVV10 relaxation of a slab in our DFT code, 7 runs (60 to 132 atoms): 31 to 315 s each on 16 vCPUs (AMD EPYC, Intel Xeon).", "r²SCAN+rVV10 single point of a slab in our DFT code, 7 runs (60 to 132 atoms): 29 to 244 s each on 16 vCPUs (AMD EPYC)."]}